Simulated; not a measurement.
{"material": "Pmc2₁ AlInN₂(010) [wurtzite (10-10)] on Pnma SrGd₂O₄(101)", "family": "junctions of semiconductors and insulators", "design": {"substrate": "SrGd2O4", "film": "AlInN2", "fit": 1}, "method": "One abrupt interface between two stoichiometric slabs in vacuum, at 0 K, with the film strained to the substrate. Indices are on the axes of each space group's standard setting. Each crystal was relaxed beforehand in r²SCAN+rVV10 in VASP. The learned potential PET-MAD ranked its faces and endings, and with D3 chose the arrangement, and but for magnetic metals and some other magnets set the film's thinning and inner displacements and each slab's far face, which DFT holds as they are. r²SCAN+rVV10 in our DFT code (PAW, 480 eV, dipole correction) relaxed up to 6 Å on each side of the interface, and the same atoms of each slab alone, for up to three pairs of endings. The values are those of the pair with the highest work of separation less the cost of its two cuts, which is the potential's less what the bare slabs gain in DFT. Band edges are those of the unstrained bulk crystals in HSE06, plus any spin–orbit shift from r²SCAN in VASP, lined up by the atoms' potentials in each slab's middle, and followed to the interface along any field there.", "check_against_measurements": {"summary": "The valence offsets were compared with published measurements on 103 pairs, whatever face was measured, and the conduction offsets on 40, many of them derived from measured gaps. They were 0.91 and 0.93 eV off (root mean square). Half of the valence offsets were within 0.38 eV, but 19 missed by over 1 eV, and the worst by 3.9 eV. Sorted afterwards, those with a face that is said to be made neutral by a partly filled plane, or with a warning of a field, did no better than predicting no change, and those with a gap of over 6 eV were about 1.2 eV off. The work and the dipole are unchecked. About a fifth of the library was added after this comparison: most of its magnets, ordered alloys and semimetals, every crystal of over 24 atoms, and those with Pr, Nd or a noble gas.", "properties": {"valence offset": {"bar": "missed, with a mean error in a change of 0.92 eV, against a bar of 0.35 and 1.76 for predicting no change", "least_change_taken_as_resolved": "0.95 eV"}, "conduction offset": {"bar": "missed, with a mean error in a change of 0.70 eV, against a bar of 0.35 and 1.42 for predicting no change", "least_change_taken_as_resolved": "0.95 eV"}}}, "known_limit": "Where our DFT code holds a lanthanide's 4f shell in the core, it uses pslibrary's PAW files with an added f projector. That projector was set by agreement with VASP, so a repeat in VASP isn't wholly independent.", "warnings": ["Under this face, AlInN₂'s ordered cell has planes with unlike shares of In and Al, where a random alloy's are alike. So its bare levels and the values belong to this ordering and ending, and needn't be the alloy's.", "The 4f electrons of Gd are held in the core, as for a trivalent atom, by pslibrary's PAW files with an added f projector that was set by agreement with VASP.", "Only those faces of SrGd₂O₄ that have small cells were tried, so it may have one of lower energy.", "AlInN₂ is a small ordered cell, which stands for a crystal whose mixed atoms are usually disordered. Its gap and band edges may differ from a random one's by a few tenths of an eV.", "Nothing tests how far the two crystals would react in time, or whether this interface could be grown. Other faces, endings or oxygen contents can give very different values."], "caution": "Some of these results are doubtful; see the notes after them.", "substrate": {"formula": "SrGd2O4", "space_group": "Pnma", "lattice_lengths_A": [10.054, 3.45, 11.98], "face": "(101)", "cells_in_the_ending": 1, "outer_planes_before_relaxing": "O₂, Gd at 0.5 Å, Sr at 1.0 Å, O at 1.4 Å (the cut goes through a plane of Gd₂O₃, and leaves it partly filled, with GdO₂)", "on_the_relaxed_bare_face": "each element's outermost atom lies at a depth of 0.0 Å for O, 0.5 Å for Gd and 0.8 Å for Sr", "hse06_gap_eV": 5.09, "r2scan_rvv10_gap_without_spin_orbit_coupling_eV": 4.07, "spin_orbit_coupling_included": true, "bare_ionisation_energy_eV": 6.31, "bare_electron_affinity_eV": 1.23}, "film": {"formula": "AlInN2", "space_group": "Pmc2_1", "lattice_lengths_A": [3.288, 5.762, 5.368], "face": "(010)", "cells_in_the_ending": 1, "outer_planes_before_relaxing": "InN, AlN at 1.0 Å, AlN at 2.7 Å", "on_the_relaxed_bare_face": "each element's outermost atom lies at a depth of 0.0 Å for N, 0.1 Å for In and 0.7 Å for Al", "note": "The lattice lengths are the unstrained crystal's, and the bare levels the strained film's.", "hse06_gap_eV": 2.51, "r2scan_rvv10_gap_without_spin_orbit_coupling_eV": 1.75, "spin_orbit_coupling_included": true, "bare_ionisation_energy_eV": 5.93, "bare_electron_affinity_eV": 3.41}, "fit": "3 cells of AlInN₂(010) on 1 of SrGd₂O₄(101), with [100] along [010], in 54.0 Å² and 180 atoms; the film is strained by +4.9% and −2.9% in the plane and −0.8% along its normal", "values": {"valence_offset_eV": 1.68, "conduction_offset_eV": -0.9, "work_of_separation_J_per_m2": 1.38, "shortest_distance_across_A": 2.16, "interface_dipole_eV": 1.29, "alignment": "straddling (type I), with the lower conduction edge in AlInN₂ and the higher valence edge in AlInN₂"}, "standard_errors": {}, "definitions": {"valence_offset_eV": "The film's valence edge less the substrate's.", "conduction_offset_eV": "The film's conduction edge less the substrate's.", "work_of_separation_J_per_m2": "The energy to part the interface into two relaxed slabs, with the film still strained.", "shortest_distance_across_A": "The shortest distance between an atom of the substrate and one of the film.", "interface_dipole_eV": "How far joining raises the film's levels against the substrate's, from where a common vacuum level puts them."}, "search": ["the learned potential PET-MAD, with D3's dispersion, relaxed 32 placings, and has a work of separation of 1.33 J/m² for this one", "SrGd₂O₄ ends, before relaxing and in one cell of its face, in O₂, Gd at 0.5 Å, Sr at 1.0 Å, O at 1.4 Å (the cut goes through a plane of Gd₂O₃, and leaves it partly filled, with GdO₂)", "AlInN₂ ends, before relaxing and in one cell of its face, in InN, AlN at 1.0 Å, AlN at 2.7 Å", "AlInN₂'s indices are on its ordered cell's axes, and its (010) is the (10-10) face of its parent wurtzite", "the potential has no spin, and was given Y in place of Gd"], "other_endings": [], "bonding": "shortest distance across 2.16 Å (In–O, the film's atom first); contacts within 1.17 times their covalent radii and 0.7 Å of both atoms' shortest: In–O 3.7 per nm² at 2.16 Å, N–Gd 1.9 per nm² at 2.57 Å, N–Sr 1.9 per nm² at 2.63 Å", "structure": {"cell_A": [[3.45, 0.0, 0.0], [0.0, 15.64, 0.0], [0.0, 0.0, 60.48]], "symbols": "O O Gd Sr O Gd O O Gd O O O Sr Gd Gd Sr O O O Gd O O Gd O Sr O Gd O O Gd O Sr O Gd O O Gd O O O Sr Gd Gd Sr O O O Gd O O Gd O Sr O Gd O O Gd O Sr O Gd O O Gd O O O Sr Gd Gd Sr O O O Gd O O Gd O Sr Gd O O In N Al N N Al N In In N Al N N Al N In In N Al N N Al N In In N Al N N Al N In In N Al N N Al N In In N Al N N Al N In In N Al N N Al N In In N Al N N Al N In In N Al N N Al N In In N Al N N Al N In In N Al N N Al N In In N Al N N Al N In", "substrate_atoms": 84, "positions_from_the_learned_potential_A": [[2.59, 14.82, 7.54], [2.61, 2.8, 7.79], [0.87, 13.43, 7.99], [0.88, 1.1, 8.06], [2.59, 12.05, 8.71], [2.58, 4.14, 9.28], [2.59, 6.4, 9.57], [0.86, 14.09, 10.02], [0.86, 7.72, 10.09], [2.59, 1.33, 10.4], [2.59, 9.2, 10.55], [0.86, 4.07, 10.65], [0.86, 11.39, 10.42], [2.59, 14.74, 11.14], [0.86, 2.03, 11.75], [2.59, 5.34, 12.28], [2.59, 12.76, 12.3], [0.86, 7.33, 12.23], [0.86, 15.58, 12.59], [2.59, 8.96, 12.84], [2.59, 2.68, 13.01], [0.86, 10.26, 13.14], [0.86, 12.45, 13.75], [0.86, 4.85, 14.07], [2.59, 0.27, 14.47], [2.59, 8.14, 14.97], [2.59, 3.56, 15.02], [2.59, 11.73, 15.19], [0.86, 14.12, 15.29], [0.86, 6.66, 15.46], [0.86, 2.07, 15.51], [0.86, 9.94, 16.01], [2.59, 5.37, 16.41], [2.59, 13.41, 16.73], [2.59, 15.6, 17.34], [0.86, 7.64, 17.5], [0.86, 1.32, 17.65], [2.59, 10.37, 17.95], [2.59, 2.88, 18.23], [0.86, 13.19, 18.27], [0.86, 4.86, 18.32], [2.59, 8.18, 18.8], [0.86, 11.21, 19.38], [2.59, 14.53, 19.87], [2.59, 6.2, 19.91], [0.86, 0.87, 19.96], [0.86, 9.02, 20.23], [2.59, 2.43, 20.53], [2.59, 11.75, 20.68], [0.86, 3.79, 20.84], [0.86, 5.98, 21.45], [0.86, 14.02, 21.77], [2.59, 9.45, 22.17], [2.59, 1.68, 22.67], [2.59, 12.73, 22.73], [2.59, 5.27, 22.89], [0.86, 7.66, 23.0], [0.86, 0.19, 23.16], [0.86, 11.25, 23.21], [0.86, 3.48, 23.72], [2.59, 14.54, 24.11], [2.59, 6.94, 24.43], [2.59, 9.12, 25.1], [0.86, 1.18, 25.14], [0.86, 10.5, 25.35], [2.57, 3.8, 25.68], [2.6, 12.01, 25.93], [0.86, 6.61, 25.9], [0.87, 14.03, 25.91], [2.59, 1.62, 26.45], [0.82, 4.72, 27.06], [2.55, 8.22, 27.57], [2.61, 15.22, 27.32], [0.87, 10.22, 27.66], [0.85, 2.01, 28.09], [2.61, 11.77, 28.14], [2.54, 4.85, 28.34], [0.89, 13.07, 28.42], [0.9, 15.27, 28.89], [0.81, 7.27, 29.09], [2.53, 2.75, 29.91], [2.56, 6.22, 30.13], [2.64, 15.62, 30.22], [0.7, 4.7, 30.67], [3.1, 6.88, 52.86], [3.1, 4.82, 52.94], [1.38, 4.39, 52.21], [1.38, 2.52, 52.02], [1.38, 5.12, 50.43], [1.38, 6.98, 50.27], [3.1, 2.24, 49.5], [3.1, 4.42, 49.41], [3.1, 7.01, 47.38], [3.1, 4.84, 47.27], [1.38, 4.36, 46.45], [1.38, 2.49, 46.33], [1.38, 5.1, 44.73], [1.37, 6.97, 44.61], [3.1, 2.23, 43.8], [3.1, 4.41, 43.69], [3.1, 7.01, 41.66], [3.1, 4.84, 41.55], [1.38, 4.36, 40.74], [1.38, 2.49, 40.62], [1.38, 5.1, 39.02], [1.37, 6.97, 38.9], [3.1, 2.23, 38.08], [3.1, 4.41, 37.97], [3.09, 7.03, 35.95], [3.17, 4.85, 35.9], [1.45, 4.36, 35.15], [1.39, 2.5, 34.93], [1.52, 5.17, 33.49], [1.37, 6.99, 33.21], [3.09, 2.22, 32.41], [3.28, 4.3, 32.62], [3.1, 12.09, 52.86], [3.1, 10.03, 52.94], [1.38, 9.6, 52.21], [1.38, 7.73, 52.02], [1.38, 10.33, 50.43], [1.38, 12.19, 50.27], [3.1, 7.45, 49.5], [3.1, 9.63, 49.41], [3.1, 12.23, 47.38], [3.1, 10.05, 47.27], [1.38, 9.58, 46.45], [1.38, 7.71, 46.33], [1.38, 10.31, 44.73], [1.37, 12.18, 44.61], [3.1, 7.44, 43.8], [3.1, 9.62, 43.69], [3.1, 12.23, 41.66], [3.1, 10.05, 41.55], [1.38, 9.58, 40.74], [1.38, 7.71, 40.62], [1.38, 10.31, 39.02], [1.37, 12.18, 38.9], [3.1, 7.44, 38.08], [3.1, 9.62, 37.97], [3.08, 12.28, 35.92], [3.08, 10.08, 35.84], [1.36, 9.63, 35.07], [1.36, 7.77, 34.91], [1.35, 10.33, 33.29], [1.34, 12.24, 33.05], [3.07, 7.41, 32.29], [3.08, 9.53, 32.45], [3.1, 1.66, 52.86], [3.1, 15.25, 52.94], [1.38, 14.82, 52.21], [1.38, 12.95, 52.02], [1.38, 15.54, 50.43], [1.38, 1.76, 50.27], [3.1, 12.67, 49.5], [3.1, 14.85, 49.41], [3.1, 1.8, 47.38], [3.1, 15.26, 47.27], [1.38, 14.79, 46.45], [1.38, 12.92, 46.33], [1.38, 15.53, 44.73], [1.37, 1.76, 44.61], [3.1, 12.66, 43.8], [3.1, 14.83, 43.69], [3.1, 1.8, 41.66], [3.1, 15.26, 41.55], [1.38, 14.79, 40.74], [1.38, 12.92, 40.62], [1.38, 15.53, 39.02], [1.37, 1.76, 38.9], [3.1, 12.66, 38.08], [3.1, 14.83, 37.97], [3.11, 1.76, 35.95], [3.07, 15.23, 35.83], [1.34, 14.77, 34.98], [1.35, 12.9, 34.86], [1.31, 15.5, 33.25], [1.36, 1.73, 33.17], [3.06, 12.62, 32.29], [3.02, 14.77, 32.19]], "relaxed_positions_A": [[2.59, 14.82, 7.54], [2.61, 2.8, 7.79], [0.87, 13.43, 7.99], [0.88, 1.1, 8.06], [2.59, 12.05, 8.71], [2.58, 4.14, 9.28], [2.59, 6.4, 9.57], [0.86, 14.09, 10.02], [0.86, 7.72, 10.09], [2.59, 1.33, 10.4], [2.59, 9.2, 10.55], [0.86, 4.07, 10.65], [0.86, 11.39, 10.42], [2.59, 14.74, 11.14], [0.86, 2.03, 11.75], [2.59, 5.34, 12.28], [2.59, 12.76, 12.3], [0.86, 7.33, 12.23], [0.86, 15.58, 12.59], [2.59, 8.96, 12.84], [2.59, 2.68, 13.01], [0.86, 10.26, 13.14], [0.86, 12.45, 13.75], [0.86, 4.85, 14.07], [2.59, 0.27, 14.47], [2.59, 8.14, 14.97], [2.59, 3.56, 15.02], [2.59, 11.73, 15.19], [0.86, 14.12, 15.29], [0.86, 6.66, 15.46], [0.86, 2.07, 15.51], [0.86, 9.94, 16.01], [2.59, 5.37, 16.41], [2.59, 13.41, 16.73], [2.59, 15.6, 17.34], [0.86, 7.64, 17.5], [0.86, 1.32, 17.65], [2.59, 10.37, 17.95], [2.59, 2.88, 18.23], [0.86, 13.19, 18.27], [0.86, 4.86, 18.32], [2.59, 8.18, 18.8], [0.86, 11.21, 19.38], [2.59, 14.53, 19.87], [2.59, 6.2, 19.91], [0.86, 0.87, 19.96], [0.86, 9.02, 20.23], [2.59, 2.43, 20.53], [2.59, 11.75, 20.68], [0.86, 3.79, 20.84], [0.86, 5.98, 21.45], [0.86, 14.02, 21.77], [2.59, 9.45, 22.17], [2.59, 1.68, 22.67], [2.59, 12.73, 22.73], [2.59, 5.27, 22.89], [0.86, 7.66, 23.0], [0.86, 0.19, 23.16], [0.86, 11.25, 23.21], [0.86, 3.48, 23.72], [2.59, 14.54, 24.11], [2.59, 6.94, 24.43], [2.58, 9.14, 25.08], [0.85, 1.21, 25.18], [0.86, 10.51, 25.37], [2.56, 3.87, 25.68], [2.59, 12.04, 25.99], [0.86, 6.69, 25.95], [0.87, 14.05, 25.95], [2.58, 1.66, 26.51], [0.8, 4.78, 27.12], [2.53, 8.2, 27.55], [2.6, 15.22, 27.34], [0.86, 10.17, 27.69], [0.84, 1.98, 28.17], [2.6, 11.74, 28.2], [2.52, 4.74, 28.43], [0.87, 13.08, 28.45], [0.89, 15.27, 28.95], [0.78, 7.15, 29.02], [2.51, 2.72, 29.98], [2.51, 6.19, 30.18], [2.63, 15.62, 30.32], [0.69, 4.67, 30.74], [3.13, 6.87, 52.94], [3.13, 4.82, 53.02], [1.41, 4.39, 52.29], [1.41, 2.52, 52.1], [1.41, 5.11, 50.52], [1.41, 6.98, 50.35], [3.13, 2.24, 49.59], [3.13, 4.42, 49.49], [3.13, 7.01, 47.46], [3.13, 4.83, 47.35], [1.41, 4.36, 46.53], [1.41, 2.49, 46.41], [1.41, 5.1, 44.82], [1.41, 6.97, 44.7], [3.13, 2.23, 43.88], [3.13, 4.4, 43.77], [3.13, 7.01, 41.74], [3.13, 4.83, 41.64], [1.41, 4.36, 40.82], [1.41, 2.49, 40.7], [1.41, 5.1, 39.1], [1.41, 6.97, 38.98], [3.13, 2.23, 38.16], [3.13, 4.4, 38.05], [3.13, 7.03, 36.02], [3.21, 4.86, 35.97], [1.49, 4.37, 35.22], [1.42, 2.5, 35.0], [1.56, 5.19, 33.55], [1.41, 7.01, 33.27], [3.13, 2.21, 32.49], [3.31, 4.29, 32.7], [3.13, 12.09, 52.94], [3.13, 10.03, 53.02], [1.41, 9.6, 52.29], [1.41, 7.73, 52.1], [1.41, 10.33, 50.52], [1.41, 12.19, 50.35], [3.13, 7.45, 49.59], [3.13, 9.63, 49.49], [3.13, 12.22, 47.46], [3.13, 10.05, 47.35], [1.41, 9.58, 46.53], [1.41, 7.71, 46.41], [1.41, 10.31, 44.82], [1.41, 12.18, 44.7], [3.13, 7.44, 43.88], [3.13, 9.62, 43.77], [3.13, 12.22, 41.74], [3.13, 10.05, 41.64], [1.41, 9.58, 40.82], [1.41, 7.71, 40.7], [1.41, 10.31, 39.1], [1.41, 12.18, 38.98], [3.13, 7.44, 38.16], [3.13, 9.62, 38.05], [3.1, 12.28, 36.0], [3.11, 10.08, 35.92], [1.39, 9.64, 35.15], [1.4, 7.78, 34.99], [1.38, 10.34, 33.38], [1.37, 12.24, 33.13], [3.12, 7.43, 32.35], [3.11, 9.55, 32.51], [3.13, 1.66, 52.94], [3.13, 15.24, 53.02], [1.41, 14.81, 52.29], [1.41, 12.94, 52.1], [1.41, 15.54, 50.52], [1.41, 1.76, 50.35], [3.13, 12.67, 49.59], [3.13, 14.85, 49.49], [3.13, 1.8, 47.46], [3.13, 15.26, 47.35], [1.41, 14.79, 46.53], [1.41, 12.92, 46.41], [1.41, 15.53, 44.82], [1.41, 1.76, 44.7], [3.13, 12.66, 43.88], [3.13, 14.83, 43.77], [3.13, 1.8, 41.74], [3.13, 15.26, 41.64], [1.41, 14.79, 40.82], [1.41, 12.92, 40.7], [1.41, 15.53, 39.1], [1.41, 1.76, 38.98], [3.13, 12.66, 38.16], [3.13, 14.83, 38.05], [3.15, 1.77, 36.02], [3.1, 15.23, 35.9], [1.36, 14.77, 35.06], [1.38, 12.91, 34.93], [1.34, 15.5, 33.33], [1.4, 1.73, 33.24], [3.09, 12.62, 32.37], [3.05, 14.79, 32.27]], "largest_force_eV_per_A": 0.045}, "notes_on_the_results": {"warnings": ["SrGd₂O₄'s bare levels, and so the dipole, are those of its partly filled plane, and may be far from a real surface's. So may the line-up, where the crystals hardly bond.", "The joined cell has rearranged, moving an atom of O in SrGd₂O₄ by 2.1 Å, and another search could end elsewhere.", "Alone, the slab of SrGd₂O₄ has rearranged, moving an atom of O by 1.9 Å, much as in the joined cell. Its bare levels are that slab's, and the work is measured against it."]}, "run_times": ["structure search with the learned potential PET-MAD and D3 (180 atoms): 483 s on 16 vCPUs (AMD EPYC).", "r²SCAN+rVV10 potentials and edges of a bulk crystal in our DFT code (28 atoms): 7 s on 16 vCPUs (AMD EPYC).", "HSE06 band edges of a bulk crystal in our DFT code (28 atoms): 85 s on 60 vCPUs (AMD EPYC).", "r²SCAN+rVV10 potentials and edges of a bulk crystal in our DFT code (8 atoms): 5 s on 16 vCPUs (AMD EPYC).", "HSE06 band edges of a bulk crystal in our DFT code (8 atoms): 9 s on 16 vCPUs (AMD EPYC).", "r²SCAN+rVV10 relaxation of a slab in our DFT code, 2 runs (84 to 180 atoms): 396 to 2,668 s each on 16 vCPUs (AMD EPYC).", "r²SCAN+rVV10 single point of a slab in our DFT code, 2 runs (84 to 180 atoms): 170 to 1,508 s each on 16 vCPUs (AMD EPYC, Intel Xeon).", "r²SCAN+rVV10 relaxation of a slab in our DFT code (96 atoms): 65 s on 16 vCPUs (AMD EPYC).", "r²SCAN+rVV10 single point of a slab in our DFT code (96 atoms): 50 s on 16 vCPUs (AMD EPYC)."]}